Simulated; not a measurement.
{"material": "Pm-3m PrMg(110) on R-3c LaAlO₃(10-14)", "family": "metals on semiconductors and insulators", "design": {"substrate": "LaAlO3", "film": "PrMg", "fit": 1}, "method": "One abrupt interface between two stoichiometric slabs in vacuum, at 0 K, with the film strained to the substrate. Indices are on the axes of each space group's standard setting. Each crystal was relaxed beforehand in r²SCAN+rVV10 in VASP. The learned potential PET-MAD ranked its faces and endings, and with D3 chose the arrangement, and but for magnetic metals and some other magnets set the film's thinning and inner displacements and each slab's far face, which DFT holds as they are. r²SCAN+rVV10 in our DFT code (PAW, 480 eV, dipole correction) relaxed up to 6 Å on each side of the interface, and the same atoms of each slab alone, for up to three pairs of endings. The values are those of the pair with the highest work of separation less the cost of its two cuts, which is the potential's less what the bare slabs gain in DFT. Band edges are those of the unstrained bulk crystals in HSE06, plus any spin–orbit shift from r²SCAN in VASP, lined up by the atoms' potentials in each slab's middle, and followed to the interface along any field there.", "check_against_measurements": {"summary": "The barriers were compared with published measurements on 249 pairs, whatever face was measured and with a pair's two barriers related by its measured gap, and were 0.45 eV off for electrons and 0.53 for holes (root mean square), with the largest misses on wide gaps. Their differences between two substrates under one metal beat predicting none, though for electrons only narrowly without the gaps of over 5 eV, but those between two metals on one substrate didn't: they were 0.44 eV off against 0.38, though 70% of those measured at 0.2 eV or more had the right sign. The works were compared with those of 62 pairs, mostly from liquid drops on ceramics or glass and then raised by 28% (the median by which the solid metals' calculated surface energies exceed their liquids' measured surface tensions), and were 0.76 J/m² too high on average, most of all on nitrides, SiC and diamond, and their differences were worse than predicting none (1.04 against 0.54 J/m²). The dipole is unchecked. Where two metals' barriers were calculated to differ by 0.65 eV or more, the measured difference was typically a third of that, so a ranking of metals is the calculation's, and may not hold in real contacts. The 25 electron barriers that were calculated at 0.6 eV or less, with 1.5 eV or more for holes, were 0.5 eV too low on average. About a fifth of the library was added after this comparison: most of its magnets, ordered alloys and semimetals, every crystal of over 24 atoms, and those with Pr, Nd or a noble gas. Eleven electron barriers with those metals, seven of them Cr's, were then 0.77 eV off, or 0.43 without Cr on BN, which was 2.2 eV too low. Three more were stopped unfinished.", "properties": {"electron barrier": {"bar": "missed, with an error in a change of substrate of 0.63 eV, against a bar of 0.40 and 1.31 for predicting no change", "least_change_taken_as_resolved": "0.65 eV"}, "hole barrier": {"bar": "missed, with an error in a change of substrate of 0.80 eV, against a bar of 0.40 and 1.71 for predicting no change", "least_change_taken_as_resolved": "0.8 eV"}}, "failed": {"a barrier's change between two metals on one substrate": "an error of 0.44 eV, against a bar of 0.40 and 0.38 for predicting no change", "work of separation": "an error in a change of 1.04 J/m², against a bar of 0.45 and 0.54 for predicting no change"}}, "known_limit": "Against measurements of liquid metals on crystals with a gap, this method's works of separation did worse than predicting no change. They are those of ideal, clean faces, and can be many times the measured ones, above all on diamond, SiC and nitrides.", "warnings": ["The 4f electrons of Pr are held in the core, as for a trivalent atom, by pslibrary's PAW files with an added f projector that was set by agreement with VASP.", "Nothing tests how far the two crystals would react in time, or whether this interface could be grown. Other faces, endings or oxygen contents can give very different values."], "caution": "Some of these results are doubtful; see the notes after them.", "substrate": {"formula": "LaAlO3", "space_group": "R-3c", "lattice_lengths_A": [5.35, 5.35, 13.066], "face": "(10-14)", "cells_in_the_ending": 1, "outer_planes_before_relaxing": "O₂, La₂Al₂O₂ at 1.4 Å, O₄ at 2.7 Å (the cut goes through a plane of O₄, and leaves it partly filled, with O₂)", "on_the_relaxed_bare_face": "each element's outermost atom lies at a depth of 0.0 Å for O, 0.9 Å for La and 1.1 Å for Al", "hse06_gap_eV": 5.24, "r2scan_rvv10_gap_without_spin_orbit_coupling_eV": 4.34, "spin_orbit_coupling_included": true, "bare_ionisation_energy_eV": 7.46, "bare_electron_affinity_eV": 2.22}, "film": {"formula": "PrMg", "space_group": "Pm-3m", "lattice_lengths_A": [3.909, 3.909, 3.909], "face": "(110)", "cells_in_the_ending": 1, "outer_planes_before_relaxing": "PrMg, PrMg at 2.8 Å", "on_the_relaxed_bare_face": "each element's outermost atom lies at a depth of 0.0 Å for Pr and 0.3 Å for Mg", "note": "The lattice lengths are the unstrained crystal's, and the bare levels the strained film's.", "bare_work_function_eV": 3.36}, "fit": "2 cells of PrMg(110) on 1 of LaAlO₃(10-14), with [1-10] along [1-210], in 40.4 Å² and 90 atoms; the film is strained by −3.2% and −3.3% in the plane and +2.2% along its normal", "values": {"electron_barrier_eV": 0.8, "hole_barrier_eV": 4.45, "work_of_separation_J_per_m2": 2.4, "shortest_distance_across_A": 2.09, "interface_dipole_eV": 0.35}, "standard_errors": {"work_of_separation_J_per_m2": 0.11, "electron_barrier_eV": 0.02, "hole_barrier_eV": 0.02, "interface_dipole_eV": 0.08, "shortest_distance_across_A": 0.01}, "definitions": {"electron_barrier_eV": "The substrate's conduction edge less the Fermi level.", "hole_barrier_eV": "The Fermi level less the substrate's valence edge.", "work_of_separation_J_per_m2": "The energy to part the interface into two relaxed slabs, with the film still strained.", "shortest_distance_across_A": "The shortest distance between an atom of the substrate and one of the film.", "interface_dipole_eV": "How far joining raises the film's levels against the substrate's, from where a common vacuum level puts them.", "standard_errors": "Rough allowances for tied endings, a field in a slab, charge in r²SCAN's bands or a semimetal's gap on the k-mesh. They aren't statistical, and leave out the method's own error."}, "search": ["the learned potential PET-MAD, with D3's dispersion, relaxed 30 placings of 3 pairs of endings, and has a work of separation of 2.50 J/m² for this one", "LaAlO₃ ends, before relaxing and in one cell of its face, in O₂, La₂Al₂O₂ at 1.4 Å, O₄ at 2.7 Å (the cut goes through a plane of O₄, and leaves it partly filled, with O₂)", "PrMg ends, before relaxing and in one cell of its face, in PrMg, PrMg at 2.8 Å", "the potential has no spin, and was given La in place of Pr"], "other_endings": ["in the same DFT with LaAlO₃ ending in O₂, La₂Al₂O₂ at 1.3 Å, O₄ at 2.6 Å (the cut goes through a plane of O₄, and leaves it partly filled, with O₂), which ranks 0.05 J/m² behind: electron barrier 0.77 eV, hole barrier 4.47 eV, dipole +0.28 eV and work of separation 2.19 J/m², with a bare ionisation energy of 7.54 eV for LaAlO₃ and Mg–O nearest across (its joined cell's furthest atom, of Pr, moved 0.23 Å)", "in the same DFT with LaAlO₃ ending in another arrangement of the same planes, which ranks 0.06 J/m² behind: electron barrier 0.77 eV, hole barrier 4.48 eV, dipole +0.18 eV and work of separation 2.29 J/m², with a bare ionisation energy of 7.66 eV for LaAlO₃ and Mg–O nearest across (its joined cell's furthest atom, of Pr, moved 0.24 Å)", "another pair of endings ties with the first, in this ranking or in the potential's alone, so its values could have come first"], "bonding": "shortest distance across 2.09 Å (Mg–O, the film's atom first); contacts within 1.17 times their covalent radii and 0.7 Å of both atoms' shortest: Mg–O 4.9 per nm² at 2.09–2.10 Å, Pr–O 14.8 per nm² at 2.57–2.64 Å, Pr–Al 9.9 per nm² at 3.21–3.22 Å", "structure": {"cell_A": [[5.35, 0.0, 0.0], [0.0, 7.558, 0.0], [0.0, 0.0, 44.8]], "symbols": "O O La La Al Al O O O O O O La La Al Al O O O O O O La La Al Al O O O O O O La La Al Al O O O O O O La La Al Al O O O O O O La La Al Al O O O O O O La La Al Al O O O O Pr Mg Pr Mg Pr Mg Pr Mg Pr Mg Pr Mg Pr Mg Pr Mg Pr Mg Pr Mg", "substrate_atoms": 70, "positions_from_the_learned_potential_A": [[4.33, 3.74, 6.73], [4.32, 7.54, 6.77], [5.27, 5.64, 7.69], [5.29, 1.87, 7.73], [2.84, 3.74, 7.82], [2.82, 7.55, 7.84], [2.6, 5.64, 7.69], [2.48, 1.87, 7.63], [1.25, 7.49, 8.92], [3.93, 3.67, 9.24], [1.31, 3.79, 8.99], [3.87, 0.05, 9.31], [2.65, 1.88, 10.48], [2.65, 5.63, 10.43], [0.01, 7.54, 10.43], [5.34, 3.75, 10.43], [0.13, 1.86, 10.45], [5.26, 5.65, 10.41], [4.01, 3.67, 11.79], [1.43, 7.44, 11.67], [4.12, 0.06, 11.9], [1.33, 3.85, 11.78], [5.35, 5.65, 13.11], [5.35, 1.87, 13.11], [2.67, 3.76, 13.11], [2.67, 7.54, 13.11], [2.83, 5.65, 13.11], [2.52, 1.87, 13.11], [1.26, 7.43, 14.37], [4.09, 3.65, 14.37], [1.41, 3.87, 14.52], [3.94, 0.09, 14.52], [2.67, 1.88, 15.78], [2.67, 5.65, 15.78], [5.35, 7.54, 15.78], [5.35, 3.76, 15.78], [0.15, 1.88, 15.78], [5.2, 5.65, 15.78], [3.94, 3.66, 17.04], [1.41, 7.44, 17.04], [4.09, 0.1, 17.19], [1.26, 3.87, 17.19], [5.35, 5.66, 18.45], [5.35, 1.88, 18.45], [2.67, 3.77, 18.45], [2.67, 7.55, 18.45], [2.83, 5.66, 18.45], [2.52, 1.88, 18.45], [1.32, 7.48, 19.79], [4.06, 3.69, 19.74], [1.41, 3.85, 19.88], [3.96, 0.07, 19.84], [2.66, 1.89, 21.09], [2.67, 5.68, 21.1], [5.34, 7.55, 21.12], [5.34, 3.77, 21.12], [0.09, 1.88, 21.14], [5.28, 5.66, 21.13], [3.95, 3.73, 22.4], [1.31, 7.51, 22.52], [4.0, 0.03, 22.47], [1.25, 3.81, 22.58], [5.3, 5.67, 23.72], [5.31, 1.89, 23.72], [2.67, 3.77, 23.81], [2.67, 7.56, 23.82], [2.69, 5.66, 23.81], [2.62, 1.88, 23.81], [4.07, 3.76, 25.09], [4.05, 0.01, 25.12], [2.86, 1.89, 38.07], [0.18, 3.78, 37.77], [0.18, 1.89, 35.06], [2.85, 3.77, 35.28], [2.86, 1.89, 32.27], [0.18, 3.78, 32.27], [0.23, 1.89, 29.47], [2.91, 3.78, 29.32], [2.92, 1.88, 26.41], [0.28, 3.78, 26.58], [2.86, 5.67, 38.07], [0.18, 7.55, 37.77], [0.18, 5.66, 35.06], [2.85, 7.55, 35.28], [2.86, 5.67, 32.27], [0.18, 7.55, 32.27], [0.23, 5.66, 29.47], [2.91, 7.55, 29.33], [2.92, 5.66, 26.4], [0.29, 7.55, 26.58]], "relaxed_positions_A": [[4.33, 3.74, 6.73], [4.32, 7.54, 6.77], [5.27, 5.64, 7.69], [5.29, 1.87, 7.73], [2.84, 3.74, 7.82], [2.82, 7.55, 7.84], [2.6, 5.64, 7.69], [2.48, 1.87, 7.63], [1.25, 7.49, 8.92], [3.93, 3.67, 9.24], [1.31, 3.79, 8.99], [3.87, 0.05, 9.31], [2.65, 1.88, 10.48], [2.65, 5.63, 10.43], [0.01, 7.54, 10.43], [5.34, 3.75, 10.43], [0.13, 1.86, 10.45], [5.26, 5.65, 10.41], [4.01, 3.67, 11.79], [1.43, 7.44, 11.67], [4.12, 0.06, 11.9], [1.33, 3.85, 11.78], [5.35, 5.65, 13.11], [5.35, 1.87, 13.11], [2.67, 3.76, 13.11], [2.67, 7.54, 13.11], [2.83, 5.65, 13.11], [2.52, 1.87, 13.11], [1.26, 7.43, 14.37], [4.09, 3.65, 14.37], [1.41, 3.87, 14.52], [3.94, 0.09, 14.52], [2.67, 1.88, 15.78], [2.67, 5.65, 15.78], [5.35, 7.54, 15.78], [5.35, 3.76, 15.78], [0.15, 1.88, 15.78], [5.2, 5.65, 15.78], [3.94, 3.66, 17.04], [1.41, 7.44, 17.04], [4.09, 0.1, 17.19], [1.26, 3.87, 17.19], [5.35, 5.66, 18.45], [5.35, 1.88, 18.45], [2.67, 3.77, 18.45], [2.67, 7.55, 18.45], [2.83, 5.66, 18.45], [2.52, 1.88, 18.45], [1.29, 7.46, 19.74], [4.09, 3.68, 19.7], [1.42, 3.87, 19.87], [3.96, 0.09, 19.83], [2.67, 1.89, 21.11], [2.67, 5.68, 21.12], [5.34, 7.56, 21.12], [5.35, 3.78, 21.12], [0.12, 1.89, 21.11], [5.25, 5.67, 21.11], [3.92, 3.72, 22.36], [1.35, 7.51, 22.47], [4.02, 0.06, 22.45], [1.26, 3.83, 22.56], [5.37, 5.68, 23.82], [5.37, 1.89, 23.8], [2.71, 3.78, 23.76], [2.72, 7.56, 23.77], [2.7, 5.67, 23.78], [2.59, 1.89, 23.8], [4.07, 3.76, 25.06], [4.04, 0.02, 25.12], [2.89, 1.89, 38.03], [0.22, 3.78, 37.73], [0.22, 1.89, 35.02], [2.89, 3.78, 35.24], [2.89, 1.89, 32.23], [0.22, 3.78, 32.23], [0.27, 1.89, 29.42], [2.95, 3.78, 29.3], [2.79, 1.89, 26.37], [0.12, 3.78, 26.63], [2.89, 5.67, 38.03], [0.22, 7.56, 37.73], [0.22, 5.67, 35.02], [2.89, 7.55, 35.24], [2.89, 5.67, 32.23], [0.22, 7.56, 32.23], [0.27, 5.67, 29.42], [2.94, 7.56, 29.3], [2.79, 5.67, 26.37], [0.12, 7.56, 26.63]], "largest_force_eV_per_A": 0.06}, "notes_on_the_results": {"warnings": ["LaAlO₃'s bare levels, and so the dipole, are those of its partly filled plane, and may be far from a real surface's. So may the line-up, where the crystals hardly bond."]}, "run_times": ["structure search with the learned potential PET-MAD and D3 (90 atoms): 350 s on 16 vCPUs (AMD EPYC).", "r²SCAN+rVV10 potentials and edges of a bulk crystal in our DFT code (10 atoms): 9 s on 16 vCPUs (Intel Xeon).", "HSE06 band edges of a bulk crystal in our DFT code (10 atoms): 6 s on 16 vCPUs (AMD EPYC).", "r²SCAN+rVV10 relaxation of a slab in our DFT code, 7 runs (20 to 90 atoms): 23 to 288 s each on 16 vCPUs (AMD EPYC, Intel Xeon).", "r²SCAN+rVV10 single point of a slab in our DFT code, 7 runs (20 to 90 atoms): 12 to 119 s each on 16 vCPUs (AMD EPYC, Intel Xeon)."]}